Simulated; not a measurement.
{"material": "R3m InSe(0001) on F-43m ZnSe(111)A", "family": "junctions of semiconductors and insulators", "design": {"substrate": "ZnSe", "film": "InSe R3m", "fit": 1}, "method": "One abrupt interface between two stoichiometric slabs in vacuum, at 0 K, with the film strained to the substrate. Indices are on the axes of each space group's standard setting. Each crystal was relaxed beforehand in r²SCAN+rVV10 in VASP. The learned potential PET-MAD ranked its faces and endings, and with D3 chose the arrangement, and but for magnetic metals and some other magnets set the film's thinning and inner displacements and each slab's far face, which DFT holds as they are. r²SCAN+rVV10 in our DFT code (PAW, 480 eV, dipole correction) relaxed up to 6 Å on each side of the interface, and the same atoms of each slab alone, for up to three pairs of endings. The values are those of the pair with the highest work of separation less the cost of its two cuts, which is the potential's less what the bare slabs gain in DFT. Band edges are those of the unstrained bulk crystals in HSE06, plus any spin–orbit shift from r²SCAN in VASP, lined up by the atoms' potentials in each slab's middle, and followed to the interface along any field there.", "check_against_measurements": {"summary": "The valence offsets were compared with published measurements on 103 pairs, whatever face was measured, and the conduction offsets on 40, many of them derived from measured gaps. They were 0.91 and 0.93 eV off (root mean square). Half of the valence offsets were within 0.38 eV, but 19 missed by over 1 eV, and the worst by 3.9 eV. Sorted afterwards, those with a face that is said to be made neutral by a partly filled plane, or with a warning of a field, did no better than predicting no change, and those with a gap of over 6 eV were about 1.2 eV off. The work and the dipole are unchecked. About a fifth of the library was added after this comparison: most of its magnets, ordered alloys and semimetals, every crystal of over 24 atoms, and those with Pr, Nd or a noble gas.", "properties": {"valence offset": {"bar": "missed, with a mean error in a change of 0.92 eV, against a bar of 0.35 and 1.76 for predicting no change", "least_change_taken_as_resolved": "0.95 eV"}, "conduction offset": {"bar": "missed, with a mean error in a change of 0.70 eV, against a bar of 0.35 and 1.42 for predicting no change", "least_change_taken_as_resolved": "0.95 eV"}}}, "known_limit": "Our DFT code often warns that a k-mesh, which is shifted off Γ, lacks the crystal's symmetry. For 107 bulk crystals with that warning, the HSE06 gaps were within 0.1 eV of VASP's. Its effect on the slabs is untested.", "warnings": ["Nothing tests how far the two crystals would react in time, or whether this interface could be grown. Other faces, endings or oxygen contents can give very different values."], "caution": "Some of these results are doubtful; see the notes after them.", "substrate": {"formula": "ZnSe", "space_group": "F-43m", "lattice_lengths_A": [5.645, 5.645, 5.645], "face": "(111)A", "cells_in_the_ending": 4, "outer_planes_before_relaxing": "Zn₃, Se₄ at 0.8 Å", "on_the_relaxed_bare_face": "each element's outermost atom lies at a depth of 0.0 Å for Zn and 0.1 Å for Se", "hse06_gap_eV": 2.34, "r2scan_rvv10_gap_without_spin_orbit_coupling_eV": 1.87, "spin_orbit_coupling_included": true, "bare_ionisation_energy_eV": 5.52, "bare_electron_affinity_eV": 3.17}, "film": {"formula": "InSe", "space_group": "R3m", "lattice_lengths_A": [4.022, 4.022, 25.297], "face": "(0001)", "cells_in_the_ending": 1, "outer_planes_before_relaxing": "Se, In at 1.3 Å", "on_the_relaxed_bare_face": "each element's outermost atom lies at a depth of 0.0 Å for Se and 1.3 Å for In", "note": "The lattice lengths are the unstrained crystal's, and the bare levels the strained film's.", "hse06_gap_eV": 1.12, "r2scan_rvv10_gap_without_spin_orbit_coupling_eV": 0.8, "spin_orbit_coupling_included": true, "bare_ionisation_energy_eV": 5.66, "bare_electron_affinity_eV": 4.53}, "fit": "4 cells of InSe(0001) on 4 of ZnSe(111)A, with [11-20] along [10-1], in 55.2 Å² and 104 atoms; the film is strained by −0.8% and −0.8% in the plane and +0.7% along its normal", "values": {"valence_offset_eV": -0.65, "conduction_offset_eV": -1.86, "work_of_separation_J_per_m2": 0.36, "shortest_distance_across_A": 2.95, "interface_dipole_eV": -0.5, "alignment": "staggered (type II), with the lower conduction edge in InSe and the higher valence edge in ZnSe"}, "standard_errors": {}, "definitions": {"valence_offset_eV": "The film's valence edge less the substrate's.", "conduction_offset_eV": "The film's conduction edge less the substrate's.", "work_of_separation_J_per_m2": "The energy to part the interface into two relaxed slabs, with the film still strained.", "shortest_distance_across_A": "The shortest distance between an atom of the substrate and one of the film.", "interface_dipole_eV": "How far joining raises the film's levels against the substrate's, from where a common vacuum level puts them."}, "search": ["the learned potential PET-MAD, with D3's dispersion, relaxed 32 placings of 2 pairs of endings, and has a work of separation of 0.44 J/m² for this one", "ZnSe(111)A is made neutral by a partly filled outer plane, and ends, before relaxing and in 4 cells of its face, in Zn₃, Se₄ at 0.8 Å", "InSe ends, before relaxing and in one cell of its face, in Se, In at 1.3 Å"], "other_endings": ["in the same DFT with ZnSe ending in Se, Zn₄ at 2.4 Å, which ranks 0.33 J/m² behind: valence offset +0.73 eV, conduction offset −0.49 eV, dipole +0.04 eV and work of separation 0.16 J/m², with a bare ionisation energy of 6.35 eV for ZnSe and Se–Se nearest across (its joined cell's furthest atom, of Se, moved 2.41 Å; less sure, for a rearranged joined cell and a rearranged bare slab)"], "bonding": "shortest distance across 2.95 Å (Se–Zn, the film's atom first); contacts within 1.17 times their covalent radii and 0.7 Å of both atoms' shortest: none", "structure": {"cell_A": [[7.983, 0.0, 0.0], [-3.991, 6.913, 0.0], [0.0, 0.0, 60.48]], "symbols": "Zn Se Se Se Se Zn Zn Zn Zn Se Se Se Se Zn Zn Zn Zn Se Se Se Se Zn Zn Zn Zn Se Se Se Se Zn Zn Zn Zn Se Se Se Se Zn Zn Zn Zn Se Se Se Se Zn Zn Zn Zn Se Se Se Se Zn Zn Zn Se In In Se Se In In Se Se In In Se Se In In Se Se In In Se Se In In Se Se In In Se Se In In Se Se In In Se Se In In Se Se In In Se Se In In Se", "substrate_atoms": 56, "positions_from_the_learned_potential_A": [[5.97, 1.14, 7.31], [2.01, 5.81, 8.1], [4.04, 2.28, 8.1], [-1.99, 5.76, 7.97], [-0.06, 2.27, 8.07], [-3.84, 6.83, 9.02], [-1.99, 3.61, 9.02], [-0.13, 6.83, 9.02], [1.98, 3.44, 8.84], [-3.99, 6.91, 11.45], [-2.0, 3.46, 11.45], [-0.0, 6.91, 11.45], [1.99, 3.45, 11.32], [2.0, 1.15, 12.22], [-0.0, 4.61, 12.22], [5.99, 1.15, 12.22], [3.99, 4.61, 12.22], [2.0, 1.15, 14.66], [-0.0, 4.61, 14.66], [5.99, 1.15, 14.66], [3.99, 4.61, 14.66], [3.99, 2.3, 15.48], [2.0, 5.76, 15.48], [0.0, 2.3, 15.48], [-2.0, 5.76, 15.48], [3.99, 2.3, 17.92], [2.0, 5.76, 17.92], [0.0, 2.3, 17.92], [-2.0, 5.76, 17.92], [-2.0, 3.46, 18.74], [-0.0, 0.0, 18.74], [2.0, 3.46, 18.74], [3.99, -0.0, 18.74], [-2.0, 3.46, 21.18], [-0.0, 0.0, 21.18], [2.0, 3.46, 21.18], [3.99, -0.0, 21.18], [0.0, 4.61, 22.0], [2.0, 1.15, 22.0], [3.99, 4.61, 22.0], [5.99, 1.15, 22.0], [-0.0, 4.6, 24.44], [1.98, 1.14, 24.42], [3.99, 4.61, 24.42], [5.99, 1.14, 24.42], [1.99, 5.76, 25.29], [3.99, 2.3, 25.21], [-2.0, 5.76, 25.29], [-0.01, 2.3, 25.29], [2.15, 5.85, 27.71], [3.98, 2.29, 27.67], [-2.17, 5.85, 27.71], [-0.01, 2.1, 27.71], [-1.88, 3.52, 28.02], [-0.01, 6.76, 28.02], [1.86, 3.52, 28.02], [3.97, 2.3, 53.17], [3.97, 4.6, 51.88], [3.97, 4.59, 49.09], [-0.02, 2.29, 47.81], [3.97, 4.59, 44.68], [1.97, 3.44, 43.39], [1.98, 3.44, 40.61], [3.97, 4.59, 39.32], [1.97, 3.44, 36.19], [1.98, 5.75, 34.91], [-2.05, 5.77, 32.12], [1.98, 3.45, 30.84], [-0.02, 2.3, 53.17], [-0.02, 4.6, 51.88], [-0.02, 4.59, 49.09], [3.97, 2.29, 47.81], [-0.02, 4.59, 44.68], [5.97, 3.44, 43.39], [5.97, 3.44, 40.61], [-0.02, 4.59, 39.32], [5.97, 3.44, 36.19], [-2.02, 5.75, 34.91], [2.02, 5.77, 32.13], [5.98, 3.45, 30.85], [1.98, 5.75, 53.17], [5.97, 1.14, 51.88], [5.97, 1.14, 49.09], [-2.02, 5.75, 47.81], [5.97, 1.14, 44.68], [-0.02, 6.9, 43.39], [-0.02, 6.9, 40.61], [5.97, 1.14, 39.32], [-0.02, 6.9, 36.19], [3.97, 2.29, 34.92], [-0.02, 2.25, 32.12], [-0.01, 6.89, 30.85], [-2.01, 5.75, 53.17], [1.98, 1.14, 51.88], [1.98, 1.14, 49.09], [1.98, 5.75, 47.81], [1.97, 1.14, 44.68], [3.97, 6.9, 43.39], [3.97, 6.9, 40.61], [1.98, 1.14, 39.32], [3.97, 6.9, 36.19], [-0.02, 2.29, 34.91], [3.98, 2.29, 32.12], [3.98, 6.9, 30.78]], "relaxed_positions_A": [[5.97, 1.14, 7.31], [2.01, 5.81, 8.1], [4.04, 2.28, 8.1], [-1.99, 5.76, 7.97], [-0.06, 2.27, 8.07], [-3.84, 6.83, 9.02], [-1.99, 3.61, 9.02], [-0.13, 6.83, 9.02], [1.98, 3.44, 8.84], [-3.99, 6.91, 11.45], [-2.0, 3.46, 11.45], [-0.0, 6.91, 11.45], [1.99, 3.45, 11.32], [2.0, 1.15, 12.22], [0.0, 4.61, 12.22], [5.99, 1.15, 12.22], [3.99, 4.61, 12.22], [2.0, 1.15, 14.66], [0.0, 4.61, 14.66], [5.99, 1.15, 14.66], [3.99, 4.61, 14.66], [3.99, 2.3, 15.48], [2.0, 5.76, 15.48], [0.0, 2.3, 15.48], [-2.0, 5.76, 15.48], [3.99, 2.3, 17.92], [2.0, 5.76, 17.92], [0.0, 2.3, 17.92], [-2.0, 5.76, 17.92], [-2.0, 3.46, 18.74], [0.0, 0.0, 18.74], [2.0, 3.46, 18.74], [3.99, 0.0, 18.74], [-2.0, 3.46, 21.18], [0.0, 0.0, 21.18], [2.0, 3.46, 21.18], [3.99, 0.0, 21.18], [0.0, 4.61, 22.0], [2.0, 1.15, 22.0], [3.99, 4.61, 22.0], [5.99, 1.15, 22.0], [-0.01, 4.6, 24.45], [1.99, 1.14, 24.43], [3.99, 4.61, 24.43], [5.99, 1.14, 24.43], [2.0, 5.76, 25.29], [3.99, 2.3, 25.2], [-2.01, 5.76, 25.29], [-0.0, 2.29, 25.29], [2.16, 5.84, 27.73], [3.99, 2.29, 27.68], [-2.19, 5.86, 27.73], [-0.0, 2.1, 27.73], [-1.87, 3.53, 27.93], [-0.01, 6.75, 27.93], [1.87, 3.52, 27.93], [3.98, 2.3, 53.19], [3.98, 4.6, 51.9], [3.97, 4.6, 49.11], [-0.02, 2.29, 47.82], [3.97, 4.6, 44.7], [1.98, 3.45, 43.41], [1.98, 3.45, 40.62], [3.97, 4.6, 39.33], [1.98, 3.45, 36.21], [1.98, 5.75, 34.92], [-2.05, 5.77, 32.14], [1.97, 3.45, 30.88], [-0.01, 2.3, 53.19], [-0.01, 4.6, 51.9], [-0.02, 4.6, 49.11], [3.97, 2.29, 47.82], [-0.02, 4.6, 44.7], [5.97, 3.45, 43.41], [5.97, 3.45, 40.62], [-0.02, 4.6, 39.33], [5.97, 3.45, 36.21], [-2.02, 5.75, 34.92], [2.01, 5.77, 32.14], [5.98, 3.45, 30.88], [1.98, 5.76, 53.19], [5.97, 1.15, 51.9], [5.97, 1.14, 49.11], [-2.01, 5.75, 47.82], [5.97, 1.14, 44.7], [-0.02, 6.9, 43.41], [-0.02, 6.9, 40.62], [5.97, 1.14, 39.33], [-0.02, 6.9, 36.21], [3.97, 2.29, 34.93], [-0.02, 2.26, 32.14], [-0.02, 6.9, 30.88], [-2.01, 5.76, 53.19], [1.98, 1.15, 51.9], [1.98, 1.14, 49.11], [1.98, 5.75, 47.82], [1.98, 1.14, 44.7], [3.97, 6.9, 43.41], [3.97, 6.9, 40.62], [1.98, 1.14, 39.33], [3.97, 6.9, 36.21], [-0.02, 2.29, 34.92], [3.97, 2.29, 32.14], [3.97, 6.9, 30.81]], "largest_force_eV_per_A": 0.007}, "notes_on_the_results": {"warnings": ["ZnSe's bare levels, and so the dipole, are those of its partly filled plane, and may be far from a real surface's. So may the line-up, where the crystals hardly bond."]}, "run_times": ["structure search with the learned potential PET-MAD and D3 (104 atoms): 236 s on 16 vCPUs (AMD EPYC).", "r²SCAN+rVV10 potentials and edges of a bulk crystal in our DFT code, 2 runs (2 to 4 atoms): 5 to 8 s each on 16 vCPUs (Intel Xeon).", "HSE06 band edges of a bulk crystal in our DFT code, 2 runs (2 to 4 atoms): 6 to 13 s each on 16 vCPUs (AMD EPYC).", "r²SCAN+rVV10 relaxation of a slab in our DFT code, 5 runs (48 to 104 atoms): 45 to 340 s each on 16 vCPUs (AMD EPYC, Intel Xeon).", "r²SCAN+rVV10 single point of a slab in our DFT code, 5 runs (48 to 104 atoms): 72 to 427 s each on 16 vCPUs (Intel Xeon)."]}